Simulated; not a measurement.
{"property": "how strain changes a point defect's energies", "host": "zinc-blende CdTe", "formula": "CdTe", "defect": "a vacancy of Cd", "symbol": "v_Cd", "method": "Plane-wave PAW DFT, in a supercell of 256 sites with one k-point away from Γ, Gaussian smearing of 0.01 eV and no symmetry, at 0 K and without vibrations, dispersion or spin–orbit coupling. Each charge starts from its own lowest site, structure and spin, which a search of many sites, rebonded shapes and random moves had found in r²SCAN and HSE06, without strain and with an older build. Other low shapes or spins were tried again here, and any that came lower was taken. HSE06 relaxed the atoms to 0.005 eV/Å without strain, and to 0.01 at each strain of the series. DD-r²SCAN and r²SCAN each moved the atoms again, without strain. Each method has its own lattice and elastic constants, and its cutoff's middle is 390 eV in HSE06, 450 eV in DD-r²SCAN and 450 eV in r²SCAN. DD-r²SCAN is a dielectric-dependent global hybrid on r²SCAN, whose 13.3% of exact exchange is the inverse of r²SCAN's optical permittivity. Each relaxed cell was searched for lower electronic states. A strained one starts from the unstrained structure and magnetic order, so another form may come lower under strain. Dipoles come from the stress less the perfect supercell's, averaged over the defect's own symmetry. Charged formation energies have Kumagai and Oba's correction, with r²SCAN's static permittivity and its slope in the strain. Their dipoles take the band edge's own slope, in place of the program's estimated offset.", "known_error": "Against measurements, and as a share of their mean size, HSE06 missed the volumes of 12 dopants in Si, Ge, GaAs and diamond by 20% on average, the pressure shifts of 16 levels in Si, Ge, GaAs and InP by 19%, and the traceless dipoles of 6 defects in Si and diamond by 26%, with every clear sign right. Most of those levels' shifts are largely the band's own. No other host was checked, and so no oxide or nitride.", "definitions": "Strain and stress are positive in tension. The conventional cell's a lies along x and its b in the plane of x and y, and tensors are listed as xx, yy, zz, yz, xz and xy. The elastic dipole is minus the formation energy's slope in the strain, with the atoms' chemical potentials fixed. The relaxation volume is that energy's slope in the pressure, where 1 Å³ is 6.24 meV/GPa. It's the crystal's change of volume at a fixed number of sites. An atom's listed neighbours are only its nearest, and may leave out bonds that are over about a tenth longer. So these volumes and the series leave out the new site that a vacancy's atom may take elsewhere, which its formation volume and enthalpy would include. A charged defect's values depend on where its electrons go, and have the Fermi level tied to the valence band's top unless they name the conduction band. Where a strain splits either edge, dipoles and slopes take its mean, while the series takes the highest valence state and the lowest conduction one. Under biaxial strain the crystal is a film on the named plane with a free face, and under uniaxial stress a bar along the named direction with free sides, both by linear elasticity. Slopes are for the printed orientation under each equivalent plane or direction. The series takes at each sign the one that lowers the energy most, as if the defect could turn. Each charge is oriented and turned by itself, so the difference of two charges' printed slopes needn't be a level's.", "notes": [], "host_crystal": {"space_group": "F-43m", "a_b_c_Å": {"HSE06": [6.564, 6.564, 6.564], "DD-r²SCAN": [6.542, 6.542, 6.542], "r²SCAN": [6.557, 6.557, 6.557]}, "volume_per_atom_Å3": {"HSE06": 35.35, "DD-r²SCAN": 34.99, "r²SCAN": 35.25}, "bulk_modulus_GPa": {"HSE06": 40, "DD-r²SCAN": 42, "r²SCAN": 40}, "elastic_constants_in_HSE06_GPa": {"C11": 52, "C12": 33, "C44": 20}, "band_gap_eV": {"HSE06": 1.5, "DD-r²SCAN": 1.83, "r²SCAN": 1.17}, "gap_under_pressure_meV_per_GPa": {"HSE06": 86.0, "DD-r²SCAN": 83.7, "r²SCAN": 79.7}, "dipole_to_add_per_unit_charge_for_the_conduction_band_in_HSE06_eV": [3.4, 3.4, 3.4, 0.0, 0.0, 0.0]}, "states": [{"charge": 0, "net_spin_μB": 0, "structure_in_HSE06": {"point_group_within_0.04_Å": "mm2", "in_words": "A site of Cd, which in the perfect crystal has 4 neighbours at a mean 2.84 Å, is empty, with 2 Te at 2.22 Å and 2 Te at 2.60 Å from its middle. The host's other largest moves are Te by 0.94 Å, Te by 0.93 Å, Cd by 0.64 Å and Cd by 0.64 Å.", "nearest_atoms_Å": ["Te 1.73 0.98 -0.98", "Te 1.73 -0.98 0.98", "Te -1.52 -1.49 -1.49", "Te -1.52 1.49 1.49", "Cd -0.44 -3.61 3.61", "Cd -0.44 3.61 -3.61"]}, "elastic_dipole_eV": {"HSE06": [0.8, -2.6, -2.6, 1.5, 0.0, 0.0], "DD-r²SCAN": [0.4, -3.2, -3.2, 1.9, 0.0, 0.0], "r²SCAN": [0.0, -3.4, -3.4, 1.9, 0.0, 0.0]}, "relaxation_volume_Å3": {"HSE06": -5.8, "DD-r²SCAN": -7.7, "r²SCAN": -8.9}, "slopes_of_the_formation_energy": {"meV_per_%_of_biaxial_strain": {"(0 0 1), (0 1 0)": {"HSE06": -16, "DD-r²SCAN": -14, "r²SCAN": -12}, "(1 0 0)": {"HSE06": 62, "DD-r²SCAN": 68, "r²SCAN": 68}}, "meV_per_%_of_strain_under_uniaxial_stress": {"[1 1 0], [1 -1 0], [1 0 -1], [1 0 1]": {"HSE06": -8, "DD-r²SCAN": -7, "r²SCAN": -6}, "[0 1 1]": {"HSE06": 15, "DD-r²SCAN": 15, "r²SCAN": 16}, "[0 1 -1]": {"HSE06": 46, "DD-r²SCAN": 53, "r²SCAN": 53}}}}, {"charge": -2, "net_spin_μB": 0, "structure_in_HSE06": {"point_group_within_0.04_Å": "-43m", "in_words": "A site of Cd, which in the perfect crystal has 4 neighbours at a mean 2.84 Å, is empty, with 4 Te at 2.58 Å from its middle.", "nearest_atoms_Å": ["Te 1.49 1.49 -1.49", "Te 1.49 -1.49 1.49", "Te -1.49 1.49 1.49", "Te -1.49 -1.49 -1.49"]}, "elastic_dipole_eV": {"HSE06": [-7.1, -7.1, -7.1, 0.0, 0.0, 0.0], "DD-r²SCAN": [-7.7, -7.7, -7.7, 0.0, 0.0, 0.0], "r²SCAN": [-7.8, -7.8, -7.8, 0.0, 0.0, 0.0]}, "relaxation_volume_Å3": {"HSE06": -28.7, "DD-r²SCAN": -29.5, "r²SCAN": -30.9}, "relaxation_volume_with_the_Fermi_level_at_the_conduction_band_Å3": {"HSE06": -56.2, "DD-r²SCAN": -56.3, "r²SCAN": -56.5}, "slopes_of_the_formation_energy": {"meV_per_%_of_biaxial_strain": {"(0 0 1), (0 1 0), (1 0 0)": {"HSE06": 50, "DD-r²SCAN": 51, "r²SCAN": 51}}, "meV_per_%_of_strain_under_uniaxial_stress": {"[1 1 0], [1 -1 0], [1 0 -1], [0 1 1], [0 1 -1], [1 0 1]": {"HSE06": 25, "DD-r²SCAN": 25, "r²SCAN": 26}}}}], "levels": [{"transition": "(0/-2)", "above_the_valence_band_eV": {"HSE06": 0.55, "DD-r²SCAN": 0.56, "r²SCAN": 0.22}, "growth_of_its_distance_from_the_valence_band_meV_per_GPa": {"HSE06": -71, "DD-r²SCAN": -68, "r²SCAN": -69}, "growth_of_its_distance_from_the_conduction_band_meV_per_GPa": {"HSE06": 157, "DD-r²SCAN": 152, "r²SCAN": 148}}], "agreement_of_the_methods": "Each of the defect's volumes and slopes has 3 methods. Of the 11 that aren't close to zero, they agree on every sign, and their range is a median 6% of the largest size. They agree on the order of the charges' volumes.", "series_in_HSE06": {"hydrostatic_pressure": {"volume_change_%": [-1.5, 0.0, 1.5], "pressure_GPa": [0.61, 0.0, -0.57], "band_gap_eV": [1.552, 1.501, 1.45], "charge_0": {"change_in_formation_energy_meV": [-32, 0, 11], "mean_distance_from_an_empty_site_of_Cd_to_its_neighbours_Å": [2.368, 2.411, 2.457]}, "charge_-2": {"change_in_formation_energy_meV": [-120, 0, 97], "mean_distance_from_an_empty_site_of_Cd_to_its_neighbours_Å": [2.525, 2.579, 2.635]}, "(0/-2)_above_the_valence_band_eV": [0.508, 0.552, 0.595]}, "biaxial_strain_on_(0 0 1)_unless_another_is_named": {"strain_%": [-2.0, -1.0, 0.0, 1.0, 2.0], "stress_GPa": [-0.88, -0.43, 0.0, 0.41, 0.79], "volume_change_per_unit_strain": 0.7, "band_gap_eV": [1.487, 1.497, 1.501, 1.427, 1.356], "rise_of_the_valence_top_beyond_its_mean_slope_meV": [56, 27, 0, 48, 92], "what_spin–orbit_coupling_would_add_to_that_rise_meV": [2, 1, 0, -23, -43], "charge_0": {"plane": ["(1 0 0)", "(1 0 0)", null, "(0 0 1)", "(0 0 1)"], "change_in_formation_energy_meV": [-148, -68, 0, -21, -51], "mean_distance_from_an_empty_site_of_Cd_to_its_neighbours_Å": [2.399, 2.404, 2.411, 2.441, 2.472]}, "charge_-2": {"change_in_formation_energy_meV": [-231, -109, 0, -51, -101], "mean_distance_from_an_empty_site_of_Cd_to_its_neighbours_Å": [2.532, 2.553, 2.579, 2.606, 2.634]}, "(0/-2)_above_the_valence_band_eV": [0.511, 0.532, 0.552, 0.537, 0.527]}, "uniaxial_stress_along_[1 1 0]_unless_another_is_named": {"strain_%": [-1.0, 0.0, 1.0], "stress_GPa": [-0.42, 0.0, 0.41], "volume_change_per_unit_strain": 0.35, "band_gap_eV": [1.472, 1.501, 1.464], "rise_of_the_valence_top_beyond_its_mean_slope_meV": [40, 0, 24], "what_spin–orbit_coupling_would_add_to_that_rise_meV": [-18, 0, -5], "charge_0": {"direction": ["[0 1 -1]", null, "[1 1 0]"], "change_in_formation_energy_meV": [-50, 0, -11], "mean_distance_from_an_empty_site_of_Cd_to_its_neighbours_Å": [2.417, 2.411, 2.426]}, "charge_-2": {"change_in_formation_energy_meV": [-107, 0, -24], "mean_distance_from_an_empty_site_of_Cd_to_its_neighbours_Å": [2.565, 2.579, 2.595]}, "(0/-2)_above_the_valence_band_eV": [0.524, 0.552, 0.546]}}, "run_times": ["r²SCAN relaxation and search for lower states of the perfect supercell, in the DFT code (256 atoms): 874 s on 32 vCPUs (Intel Xeon).", "r²SCAN relaxation, in the DFT code, 4 runs (255 atoms): 259 to 509 s each on 32 vCPUs (Intel Xeon).", "HSE06 relaxation and search for lower states of the perfect supercell, in the DFT code (256 atoms): 171 s on one H100.", "HSE06 relaxation and search for lower states, in the DFT code, 2 runs (255 atoms): 173 to 181 s each on one H100.", "HSE06 relaxations and searches for lower states under strain of the perfect supercell, in the DFT code, 5 runs (256 atoms): 313 to 651 s each on one H100.", "HSE06 relaxations and searches for lower states under strain, in the DFT code, 2 runs (255 atoms): 1,327 to 1,349 s each on one H100.", "DD-r²SCAN relaxation and search for lower states of the perfect supercell, in the DFT code (256 atoms): 246 s on one H100.", "DD-r²SCAN relaxation and search for lower states, in the DFT code, 2 runs (255 atoms): 262 to 273 s each on one H100.", "r²SCAN relaxation and search for lower states, in the DFT code, 2 runs (255 atoms): 838 to 852 s each on 32 vCPUs (AMD EPYC 9755)."]}